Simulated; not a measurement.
{"formula": "Y4AlGe3", "space_group": "Pmm2", "property": "Bader charges", "method": {"name": "r²SCAN, with Bader's analysis of the density", "program": "our DFT code", "known_error": "In our tests on over 100 crystals, our DFT code's and VASP's mean charges of an element differed by 0.01 e in the median, and by about 0.3 e at most, in perchlorates, where our DFT code's match a calculation with all the electrons."}, "notes": ["Sites are numbered by element in the order of the structure's list, and are given only where an element's atoms differ by 0.05 e or more.", "A Bader charge is not an oxidation state: in a salt it's usually smaller, and in an alloy it also counts how the atoms share the space.", "Our own script averages the atoms' charges, and gives any maximum of the density on a bond between two like atoms of a non-metal or metalloid to those atoms.", "Electrons between the atoms, as in an electride, count as an atom's unless the density has a maximum there."], "structure": {"cell": {"a": 3.975, "b": 4.33, "c": 10.819}, "sites": [["Y", "1a", 0, 0, 0], ["Y", "1b", 0, 0.5, 0.4962], ["Y", "1c", 0.5, 0, 0.2755], ["Y", "1d", 0.5, 0.5, 0.7794], ["Al", "1a", 0, 0, 0.7111], ["Ge", "1b", 0, 0.5, 0.2228], ["Ge", "1c", 0.5, 0, 0.5564], ["Ge", "1d", 0.5, 0.5, 0.0564]], "relaxed_in": "r²SCAN", "starting_structure": "a guess, made by putting other elements into a structure that a learned potential had relaxed, and scaling its cell"}, "values": {"mean_charges_e": {"Y": 1.52, "Al": -0.68, "Ge": -1.8}, "charges_of_unlike_sites_e": {"Y1": 1.52, "Y2": 1.56, "Y3": 1.54, "Y4": 1.46, "Ge1": -1.55, "Ge2": -2.34, "Ge3": -1.52}, "mean_basin_volumes_Å3": {"Y": 17.5, "Al": 25.2, "Ge": 30.4}}, "ground_state": {"method": "r²SCAN", "program": "our DFT code", "energy_above_hull_meV_per_atom": 33, "magnetic_order": "none"}, "run_times": {"this_property": ["Our DFT code, r²SCAN single point with Bader charges (8 atoms, 486 k-points): 61 s on 4 vCPUs (AMD EPYC)."]}}